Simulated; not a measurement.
{"property": "binding of a point defect to a dislocation", "host": "Mo", "host_structure": "bcc", "dislocation": "1/2⟨111⟩ 71° mixed dislocation", "burgers_vector": "1/2⟨111⟩, 2.71 Å long", "line": "⟨111⟩", "glide_plane": "{110}", "defect": "interstitial Cl", "series": ["Interstitials at the 1/2⟨111⟩ 71° mixed dislocation in Mo, by defect", "Interstitial Cl at the dislocations of Mo, by dislocation", "Interstitial Cl at the 1/2⟨111⟩ 71° mixed dislocation in bcc elements, by host"], "definition": "The defect's energy in the perfect crystal less that at its best place found at the core, each over the same cell without it, so that a positive value means attraction. The defect is defined by the atoms added and removed, and may take any shape.", "cell": "A periodic cell of 609 atoms, 8.1 Å long along the line, has two straight dislocations of opposite sign. Each lies 22 Å from the nearest other, and the cell was strained to cancel its mean normal stresses across the line, which leaves shear stresses of up to 0.6 GPa. One dislocation takes the defect.", "method": "Plane-wave PAW DFT in our DFT code, at 0 K, with no vibrations or spin–orbit coupling. Every run has a cutoff of 330 eV (the middle of its fade, and below the program's default for many elements) and Gaussian smearing of 0.25 eV. PBEsol relaxed the structures, at its own lattice. The values in r²SCAN and RPBE are single points on those, scaled to each one's own volume. Each supercell's energy follows our DFT code's search for lower electronic states, magnetic ones included. The reference is a perfect supercell of 216 atoms with the same length along the line. Forces are under 0.02 eV/Å, with the atoms over 11 Å across the line from the defect held, on a 1×1×2 k-mesh that is shifted by a quarter step. Half-shifted meshes of 2×2×8 and 3×3×8 in the two cells, run from the same moments with no new search, change PBEsol's binding by +0.03 eV, which is added to each method's value. They also decide between places within 0.08 eV.", "search": "At the core the learned potential PET-MAD made 88 relaxations, from unlike hollows and other places and from random leaps. DFT relaxed 1 structures: the lowest of those. The perfect crystal was searched likewise, with 3 in DFT.", "known_errors": "This kind of calculation narrowly missed its check against measurements. r²SCAN gave 9 of 13 bindings within a factor of 1.5 (median error 18%), while H in Al, N in Fe, O in Ta and Ag in Al were 36 to 70% too weak. Differences between like cases had 13 of 16 signs right, but a median error of 53%, where 50% was allowed. That covers only the hosts Al, Fe, Ni, Cu, Ag, Ta and W. In a test with embedded-atom potentials, this cell bound a vacancy 9% more strongly in W and 9% more strongly in Fe than a cell over twice as wide. In 5 DFT repeats, a line at least half as long again changed the binding by 0.015 eV (3%) on average. In 11 random cases, a search twice as wide and from another seed changed none by over 0.03 eV (3%). On nine bindings in Al, Cu, Mo and W, eight of them in smaller cells, r²SCAN in VASP differed by 0.012 eV (2%) on average, and by at most 0.035 eV (9%). On 27 in Al, Nb and Ta it differed by 0.029 eV (4%) on average, and most for Fe, whose moments differed too: by 0.12 eV (14%) in Ta, and by 0.23 eV in Nb, where our DFT code found no binding. In 58 tests of r²SCAN, PBEsol and RPBE on small cells, these settings gave forces within 0.5% of those at 600 eV with the default cores.", "binding_energy_eV": {"PBEsol": 4.84, "r²SCAN": 5.0, "RPBE": 4.61}, "agreement": "All find attraction. They span 0.39 eV, or 8% of their mean size.", "structures_in_PBEsol": {"about": "Of the main states. Atoms are given in Å from the guest, with z along the line, and at the core y normal to {110}. The crystal's nearest neighbours are 2.71 Å apart. An interstitial's clean site is the six nearest atoms of the clean cell. A Löwdin charge depends on its basis, and suits only a comparison of the two places.", "clean_core": {"atoms_unlike_the_crystal's_by_common_neighbour_analysis_in_2.71_ang_of_line": {"other": 4}}, "at_the_core": {"ang_from_the_core's_middle": 1.6, "side": "away from the extra half-plane (stretched)", "clean_site's_Voronoi_volume_percent_over_the_crystal's": 6.3, "nearest_atoms": "6 Mo at 2.27–2.64 Å", "host_atoms_that_moved_over_0.3_bonds": 0, "Lowdin_charge_e": 0.3, "moment_added_to_the_cell_muB": 0.0, "atoms": ["Cl 0.00 0.00 0.00", "Mo 2.24 0.24 -0.28", "Mo -1.88 0.27 1.31", "Mo -1.68 0.24 -1.61", "Mo -1.05 -2.16 0.04", "Mo 0.19 2.40 0.49", "Mo 1.33 -2.12 0.85", "Mo 1.33 -2.11 -1.86", "Mo 1.93 0.28 2.51", "Mo 0.17 2.38 -2.28", "Mo 1.82 0.32 -3.02", "Mo -0.99 -2.11 -2.69", "Mo -1.02 -2.11 2.75", "Mo -2.68 2.50 -0.57", "Mo 0.16 2.34 3.17", "Mo -3.40 -1.93 -0.78"]}, "in_the_perfect_crystal": {"nearest_atoms": "5 Mo at 2.15–2.58 Å", "host_atoms_that_moved_over_0.3_bonds": 0, "Lowdin_charge_e": 0.5, "moment_added_to_the_cell_muB": 0.0, "atoms": ["Cl 0.00 0.00 0.00", "Mo 0.21 2.10 0.42", "Mo 1.81 -0.82 -0.84", "Mo -1.45 -0.79 1.41", "Mo -1.27 -0.80 -1.64", "Mo 1.42 -0.63 2.06", "Mo 0.17 1.57 -2.41", "Mo 0.14 -2.90 0.26", "Mo -2.43 1.58 -0.58", "Mo 2.76 1.59 1.18", "Mo 0.12 1.59 3.07", "Mo 2.72 1.62 -1.53", "Mo -2.43 1.62 2.13", "Mo 1.44 -0.66 -3.41", "Mo 0.16 -2.90 -2.45", "Mo -3.77 -0.66 0.29", "Mo -2.46 -2.91 -0.60"]}}, "run_times": ["PBEsol relaxation of the host alone in the dipole's cell, with a search for lower electronic states, in our DFT code (609 atoms): 175 s on one H200.", "a search of a defect's sites and shapes, with the learned potential PET-MAD, 2 runs (216 to 609 atoms): 400 to 424 s each on 16 vCPUs (AMD EPYC).", "PBEsol relaxation of the defect in the dipole's cell, with a search for lower electronic states, in our DFT code (610 atoms): 173 s on one H100.", "PBEsol single point of the host alone in the dipole's cell, on a finer mesh, in our DFT code (609 atoms): 94 s on one H100.", "PBEsol single point of the defect in the dipole's cell, on a finer mesh, in our DFT code (610 atoms): 163 s on one H100.", "r²SCAN single point of the defect in the dipole's cell, with a search for lower electronic states, in our DFT code (610 atoms): 266 s on one H100.", "r²SCAN single point of the host alone in the dipole's cell, with a search for lower electronic states, in our DFT code (609 atoms): 256 s on one H100.", "RPBE single point of the defect in the dipole's cell, with a search for lower electronic states, in our DFT code (610 atoms): 146 s on one H100.", "RPBE single point of the host alone in the dipole's cell, with a search for lower electronic states, in our DFT code (609 atoms): 140 s on one H200.", "PBEsol relaxation of the host alone in the perfect supercell, with a search for lower electronic states, in our DFT code (216 atoms): 694 s on 16 vCPUs (AMD EPYC).", "PBEsol relaxation of the defect in the perfect supercell, with a search for lower electronic states, in our DFT code, 3 runs (217 atoms): 1,273 to 1,398 s each on 16 vCPUs (AMD EPYC).", "PBEsol single point of the host alone in the perfect supercell, on a finer mesh, in our DFT code (216 atoms): 24 s on one H100.", "PBEsol single point of the defect in the perfect supercell, on a finer mesh, in our DFT code (217 atoms): 24 s on one H200.", "r²SCAN single point of the defect in the perfect supercell, with a search for lower electronic states, in our DFT code (217 atoms): 2,092 s on 16 vCPUs (AMD EPYC).", "r²SCAN single point of the host alone in the perfect supercell, with a search for lower electronic states, in our DFT code (216 atoms): 1,395 s on 16 vCPUs (AMD EPYC).", "RPBE single point of the defect in the perfect supercell, with a search for lower electronic states, in our DFT code (217 atoms): 1,156 s on 16 vCPUs (AMD EPYC).", "RPBE single point of the host alone in the perfect supercell, with a search for lower electronic states, in our DFT code (216 atoms): 748 s on 16 vCPUs (AMD EPYC)."]}